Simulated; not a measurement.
{"material": "P4/mmm BaNb₇O₉(001) on Fm-3m ZrO₂(111)", "family": "metals on semiconductors and insulators", "design": {"substrate": "ZrO2 Fm-3m", "film": "BaNb7O9", "fit": 1}, "method": "One abrupt interface between two stoichiometric slabs in vacuum, at 0 K, with the film strained to the substrate. Indices are on the axes of each space group's standard setting. Each crystal was relaxed beforehand in r²SCAN+rVV10 in VASP. The learned potential PET-MAD ranked its faces and endings, and with D3 chose the arrangement, and but for magnetic metals and some other magnets set the film's thinning and inner displacements and each slab's far face, which DFT holds as they are. r²SCAN+rVV10 in our DFT code (PAW, 480 eV, dipole correction) relaxed up to 6 Å on each side of the interface, and the same atoms of each slab alone, for up to three pairs of endings. The values are those of the pair with the highest work of separation less the cost of its two cuts, which is the potential's less what the bare slabs gain in DFT. Band edges are those of the unstrained bulk crystals in HSE06, plus any spin–orbit shift from r²SCAN in VASP, lined up by the atoms' potentials in each slab's middle, and followed to the interface along any field there.", "check_against_measurements": {"summary": "The barriers were compared with published measurements on 249 pairs, whatever face was measured and with a pair's two barriers related by its measured gap, and were 0.45 eV off for electrons and 0.53 for holes (root mean square), with the largest misses on wide gaps. Their differences between two substrates under one metal beat predicting none, though for electrons only narrowly without the gaps of over 5 eV, but those between two metals on one substrate didn't: they were 0.44 eV off against 0.38, though 70% of those measured at 0.2 eV or more had the right sign. The works were compared with those of 62 pairs, mostly from liquid drops on ceramics or glass and then raised by 28% (the median by which the solid metals' calculated surface energies exceed their liquids' measured surface tensions), and were 0.76 J/m² too high on average, most of all on nitrides, SiC and diamond, and their differences were worse than predicting none (1.04 against 0.54 J/m²). The dipole is unchecked. Where two metals' barriers were calculated to differ by 0.65 eV or more, the measured difference was typically a third of that, so a ranking of metals is the calculation's, and may not hold in real contacts. The 25 electron barriers that were calculated at 0.6 eV or less, with 1.5 eV or more for holes, were 0.5 eV too low on average. About a fifth of the library was added after this comparison: most of its magnets, ordered alloys and semimetals, every crystal of over 24 atoms, and those with Pr, Nd or a noble gas. Eleven electron barriers with those metals, seven of them Cr's, were then 0.77 eV off, or 0.43 without Cr on BN, which was 2.2 eV too low. Three more were stopped unfinished.", "properties": {"electron barrier": {"bar": "missed, with an error in a change of substrate of 0.63 eV, against a bar of 0.40 and 1.31 for predicting no change", "least_change_taken_as_resolved": "0.65 eV"}, "hole barrier": {"bar": "missed, with an error in a change of substrate of 0.80 eV, against a bar of 0.40 and 1.71 for predicting no change", "least_change_taken_as_resolved": "0.8 eV"}}, "failed": {"a barrier's change between two metals on one substrate": "an error of 0.44 eV, against a bar of 0.40 and 0.38 for predicting no change", "work of separation": "an error in a change of 1.04 J/m², against a bar of 0.45 and 0.54 for predicting no change"}}, "known_limit": "Against measurements of liquid metals on crystals with a gap, this method's works of separation did worse than predicting no change. They are those of ideal, clean faces, and can be many times the measured ones, above all on diamond, SiC and nitrides. Our DFT code often warns that a k-mesh, which is shifted off Γ, lacks the crystal's symmetry. For 107 bulk crystals with that warning, the HSE06 gaps were within 0.1 eV of VASP's. Its effect on the slabs is untested.", "warnings": ["Nothing tests how far the two crystals would react in time, or whether this interface could be grown. Other faces, endings or oxygen contents can give very different values."], "substrate": {"formula": "ZrO2", "space_group": "Fm-3m", "lattice_lengths_A": [5.081, 5.081, 5.081], "face": "(111)", "cells_in_the_ending": 1, "outer_planes_before_relaxing": "O, Zr at 0.7 Å, O at 1.5 Å, O at 2.9 Å", "on_the_relaxed_bare_face": "each element's outermost atom lies at a depth of 0.0 Å for O and 0.8 Å for Zr", "hse06_gap_eV": 5.0, "r2scan_rvv10_gap_without_spin_orbit_coupling_eV": 3.89, "spin_orbit_coupling_included": true, "bare_ionisation_energy_eV": 7.88, "bare_electron_affinity_eV": 2.88}, "film": {"formula": "BaNb7O9", "space_group": "P4/mmm", "lattice_lengths_A": [4.191, 4.191, 12.408], "face": "(001)", "cells_in_the_ending": 1, "outer_planes_before_relaxing": "NbO₂, Nb₂O at 2.1 Å", "on_the_relaxed_bare_face": "each element's outermost atom lies at a depth of 0.0 Å for O, 0.1 Å for Nb and 10.0 Å for Ba", "note": "The lattice lengths are the unstrained crystal's, and the bare levels the strained film's.", "bare_work_function_eV": 3.29}, "fit": "3 cells of BaNb₇O₉(001) on 5 of ZrO₂(111), with [110] along [1-21], in 55.9 Å² and 156 atoms; the film is strained by +5.0% and +1.0% in the plane and −1.7% along its normal", "values": {"electron_barrier_eV": 0.82, "hole_barrier_eV": 4.18, "work_of_separation_J_per_m2": 1.21, "shortest_distance_across_A": 2.16, "interface_dipole_eV": -0.41}, "standard_errors": {}, "definitions": {"electron_barrier_eV": "The substrate's conduction edge less the Fermi level.", "hole_barrier_eV": "The Fermi level less the substrate's valence edge.", "work_of_separation_J_per_m2": "The energy to part the interface into two relaxed slabs, with the film still strained.", "shortest_distance_across_A": "The shortest distance between an atom of the substrate and one of the film.", "interface_dipole_eV": "How far joining raises the film's levels against the substrate's, from where a common vacuum level puts them."}, "search": ["the learned potential PET-MAD, with D3's dispersion, relaxed 32 placings of 2 pairs of endings, and has a work of separation of 1.64 J/m² for this one", "ZrO₂ ends, before relaxing and in one cell of its face, in O, Zr at 0.7 Å, O at 1.5 Å, O at 2.9 Å", "BaNb₇O₉ ends, before relaxing and in one cell of its face, in NbO₂, Nb₂O at 2.1 Å"], "other_endings": ["in the same DFT with BaNb₇O₉ ending in BaO, NbO₂ at 2.0 Å, which ranks 0.30 J/m² behind: electron barrier 2.15 eV, hole barrier 2.84 eV, dipole −3.56 eV and work of separation 0.94 J/m², with a bare work function of 1.48 eV for BaNb₇O₉ and O–Zr nearest across (its joined cell's furthest atom, of Zr, moved 0.69 Å)"], "bonding": "shortest distance across 2.16 Å (Nb–O, the film's atom first); contacts within 1.17 times their covalent radii and 0.7 Å of both atoms' shortest: Nb–O 5.4 per nm² at 2.16–2.19 Å, O–Zr 3.6 per nm² at 2.64–2.66 Å", "structure": {"cell_A": [[0.0, 6.223, 0.0], [-8.982, -3.111, 0.0], [0.0, 0.0, 44.8]], "symbols": "O Zr O O Zr O O Zr O O Zr O O Zr O O Zr O O Zr O O Zr O O Zr O O Zr O O Zr O O Zr O O Zr O O Zr O O Zr O O Zr O O Zr O O Zr O O Zr O O Zr O O Zr O O Zr O O Zr O O Zr O O Zr O O Zr O O Zr O O Zr O O Zr O O Zr O O Zr O O Zr O O Zr O O Zr O O Zr O Ba O O O Nb Nb Nb O Nb O O O Nb Nb Nb O O Ba O O O Nb Nb Nb O Nb O O O Nb Nb Nb O O Ba O O O Nb Nb Nb O Nb O O O Nb Nb Nb O O", "substrate_atoms": 105, "positions_from_the_learned_potential_A": [[-7.18, 2.07, 6.62], [-7.19, -0.01, 7.41], [-5.39, 1.04, 8.15], [-7.18, -0.0, 9.56], [-5.39, 1.03, 10.31], [-7.18, 2.07, 11.03], [-5.39, 1.04, 12.5], [-7.19, 2.07, 13.24], [-7.19, 0.0, 13.97], [-7.19, 2.07, 15.44], [-7.19, 0.0, 16.17], [-5.39, 1.04, 16.9], [-7.19, 0.0, 18.37], [-5.39, 1.04, 19.1], [-7.19, 2.07, 19.84], [-5.39, 1.07, 21.34], [-7.22, 2.01, 21.99], [-7.15, -0.05, 22.76], [-7.13, 2.1, 24.08], [-7.29, -0.04, 24.88], [-5.97, 1.19, 25.98], [-3.59, 2.07, 6.62], [-3.59, -0.01, 7.41], [-1.79, 1.04, 8.15], [-3.59, -0.0, 9.56], [-1.8, 1.03, 10.31], [-3.59, 2.07, 11.03], [-1.8, 1.04, 12.5], [-3.59, 2.07, 13.24], [-3.59, 0.0, 13.97], [-3.59, 2.07, 15.44], [-3.59, 0.0, 16.17], [-1.8, 1.04, 16.9], [-3.59, 0.0, 18.37], [-1.8, 1.04, 19.1], [-3.59, 2.07, 19.84], [-1.79, 1.08, 21.35], [-3.59, 2.11, 21.94], [-3.59, 0.06, 22.8], [-3.6, 1.92, 24.81], [-3.6, -0.09, 24.92], [-1.21, 1.2, 25.99], [-5.39, -1.04, 6.62], [-5.39, 3.1, 7.41], [-3.59, 4.15, 8.15], [-5.39, 3.11, 9.56], [-3.6, 4.15, 10.31], [-5.39, -1.04, 11.03], [-3.59, 4.15, 12.5], [-5.39, -1.04, 13.24], [-5.39, 3.11, 13.97], [-5.39, -1.04, 15.44], [-5.39, 3.11, 16.17], [-3.59, 4.15, 16.9], [-5.39, 3.11, 18.37], [-3.59, 4.15, 19.1], [-5.39, -1.04, 19.84], [-3.59, 4.18, 21.28], [-5.36, -1.04, 22.03], [-5.18, 3.16, 22.96], [-5.34, -0.91, 24.31], [-5.46, 3.09, 25.06], [-3.59, 4.24, 25.92], [-8.98, -1.04, 6.62], [-0.0, 6.21, 7.41], [-7.18, -2.08, 8.15], [-8.98, 3.11, 9.56], [-7.19, -2.08, 10.31], [-8.98, -1.04, 11.03], [-7.19, -2.07, 12.5], [0.0, 2.07, 13.24], [-0.0, 0.0, 13.97], [0.0, 2.07, 15.44], [-0.0, 0.0, 16.17], [-7.19, -2.07, 16.9], [-0.0, 0.0, 18.37], [-7.19, -2.07, 19.1], [0.0, 2.07, 19.84], [-7.15, -2.13, 21.38], [-8.94, -1.1, 21.99], [-0.03, 6.17, 22.76], [-0.07, 2.1, 24.07], [-8.88, 3.07, 24.88], [-7.19, -2.06, 25.6], [-1.79, 5.19, 6.62], [-1.8, 3.1, 7.41], [-8.98, 1.04, 8.15], [-1.8, 3.11, 9.56], [-0.0, 4.15, 10.31], [-1.8, 5.18, 11.03], [-0.0, 4.15, 12.5], [-1.8, 5.19, 13.24], [-1.8, 3.11, 13.97], [-1.8, 5.19, 15.44], [-1.8, 3.11, 16.17], [-0.0, 4.15, 16.9], [-1.8, 3.11, 18.37], [0.0, 4.15, 19.1], [-1.8, 5.19, 19.84], [-0.04, 4.09, 21.38], [-1.82, 5.18, 22.04], [-2.03, 3.17, 22.97], [-1.85, 5.32, 24.31], [-1.73, 3.09, 25.06], [-8.98, 1.06, 25.6], [-6.55, -1.85, 38.02], [-6.66, 1.22, 38.18], [-5.08, -0.3, 36.3], [-8.08, -0.33, 36.3], [-6.58, 1.25, 36.18], [-5.07, -0.35, 34.21], [-8.06, -0.27, 34.21], [-6.6, -1.87, 34.17], [-6.6, 1.24, 32.11], [-5.08, -0.31, 32.13], [-8.08, -0.32, 32.11], [-6.59, -1.87, 30.07], [-5.12, -0.27, 29.99], [-8.06, -0.29, 29.95], [-6.51, 1.24, 28.03], [-5.04, -0.33, 27.98], [-8.05, -0.34, 27.95], [-3.55, 1.26, 38.02], [-3.67, 4.34, 38.18], [-2.08, 2.82, 36.3], [-5.08, 2.79, 36.3], [-3.59, 4.36, 36.18], [-2.07, 2.77, 34.21], [-5.07, 2.84, 34.21], [-3.6, 1.24, 34.17], [-3.59, 4.35, 32.19], [-2.09, 2.81, 32.11], [-5.08, 2.8, 32.11], [-3.59, 1.25, 30.09], [-2.05, 2.74, 29.97], [-5.12, 2.77, 29.97], [-3.59, 4.35, 28.07], [-2.08, 2.84, 27.93], [-5.09, 2.84, 27.93], [-0.56, 4.37, 38.02], [-0.67, 1.22, 38.18], [-8.07, 2.82, 36.3], [-2.09, -0.33, 36.3], [-0.6, 1.25, 36.18], [-8.06, 2.77, 34.21], [-2.08, -0.27, 34.21], [-0.61, 4.35, 34.17], [-0.59, 1.24, 32.12], [-8.07, 2.81, 32.11], [-2.09, -0.33, 32.13], [-0.6, 4.35, 30.07], [-8.08, 2.77, 29.95], [-2.05, -0.25, 29.99], [-0.66, 1.23, 28.03], [-8.1, 2.78, 27.95], [-2.12, -0.34, 27.99]], "relaxed_positions_A": [[-7.18, 2.07, 6.62], [-7.19, -0.01, 7.41], [-5.39, 1.04, 8.15], [-7.18, -0.0, 9.56], [-5.39, 1.03, 10.31], [-7.18, 2.07, 11.03], [-5.39, 1.04, 12.5], [-7.19, 2.07, 13.24], [-7.19, 0.0, 13.97], [-7.19, 2.07, 15.44], [-7.19, 0.0, 16.17], [-5.39, 1.04, 16.9], [-7.19, 0.0, 18.37], [-5.39, 1.04, 19.1], [-7.19, 2.07, 19.84], [-5.39, 1.08, 21.32], [-7.17, 2.06, 22.03], [-7.17, -0.05, 22.75], [-7.17, 2.05, 24.11], [-7.26, -0.06, 24.88], [-5.69, 1.13, 25.8], [-3.59, 2.07, 6.62], [-3.59, -0.01, 7.41], [-1.79, 1.04, 8.15], [-3.59, -0.0, 9.56], [-1.8, 1.03, 10.31], [-3.59, 2.07, 11.03], [-1.8, 1.04, 12.5], [-3.59, 2.07, 13.24], [-3.59, 0.0, 13.97], [-3.59, 2.07, 15.44], [-3.59, 0.0, 16.17], [-1.8, 1.04, 16.9], [-3.59, 0.0, 18.37], [-1.8, 1.04, 19.1], [-3.59, 2.07, 19.84], [-1.8, 1.08, 21.32], [-3.59, 2.1, 22.07], [-3.59, -0.0, 22.73], [-3.59, 1.97, 24.35], [-3.59, -0.03, 24.87], [-1.5, 1.12, 25.8], [-5.39, -1.04, 6.62], [-5.39, 3.1, 7.41], [-3.59, 4.15, 8.15], [-5.39, 3.11, 9.56], [-3.6, 4.15, 10.31], [-5.39, -1.04, 11.03], [-3.59, 4.15, 12.5], [-5.39, -1.04, 13.24], [-5.39, 3.11, 13.97], [-5.39, -1.04, 15.44], [-5.39, 3.11, 16.17], [-3.59, 4.15, 16.9], [-5.39, 3.11, 18.37], [-3.59, 4.15, 19.1], [-5.39, -1.04, 19.84], [-3.59, 4.13, 21.28], [-5.38, -1.05, 22.06], [-5.33, 3.17, 22.87], [-5.32, -0.92, 24.24], [-5.44, 3.08, 25.07], [-3.59, 4.16, 25.75], [-8.98, -1.04, 6.62], [-0.0, 6.21, 7.41], [-7.18, -2.08, 8.15], [-8.98, 3.11, 9.56], [-7.19, -2.08, 10.31], [-8.98, -1.04, 11.03], [-7.19, -2.07, 12.5], [0.0, 2.07, 13.24], [0.0, 0.0, 13.97], [0.0, 2.07, 15.44], [0.0, 0.0, 16.17], [-7.19, -2.07, 16.9], [0.0, 0.0, 18.37], [-7.19, -2.07, 19.1], [0.0, 2.07, 19.84], [-7.18, -2.1, 21.32], [-9.0, -1.05, 22.03], [-0.02, 6.18, 22.75], [-0.02, 2.05, 24.12], [-8.91, 3.05, 24.88], [-7.15, -2.08, 25.54], [-1.79, 5.19, 6.62], [-1.8, 3.1, 7.41], [-8.98, 1.04, 8.15], [-1.8, 3.11, 9.56], [-0.0, 4.15, 10.31], [-1.8, 5.18, 11.03], [0.0, 4.15, 12.5], [-1.8, 5.19, 13.24], [-1.8, 3.11, 13.97], [-1.8, 5.19, 15.44], [-1.8, 3.11, 16.17], [0.0, 4.15, 16.9], [-1.8, 3.11, 18.37], [0.0, 4.15, 19.1], [-1.8, 5.19, 19.84], [-0.01, 4.12, 21.32], [-1.8, 5.17, 22.05], [-1.86, 3.16, 22.87], [-1.86, 5.3, 24.24], [-1.74, 3.08, 25.07], [-9.01, 1.03, 25.55], [-6.56, -1.87, 37.78], [-6.68, 1.2, 37.94], [-5.09, -0.32, 36.06], [-8.1, -0.35, 36.06], [-6.6, 1.23, 35.94], [-5.09, -0.37, 33.97], [-8.08, -0.3, 33.97], [-6.61, -1.89, 33.93], [-6.6, 1.23, 31.88], [-5.09, -0.32, 31.9], [-8.08, -0.34, 31.87], [-6.59, -1.89, 29.86], [-5.1, -0.33, 29.79], [-8.06, -0.32, 29.73], [-6.5, 1.2, 27.83], [-5.04, -0.35, 27.79], [-8.03, -0.36, 27.72], [-3.57, 1.24, 37.78], [-3.68, 4.32, 37.94], [-2.1, 2.8, 36.06], [-5.1, 2.77, 36.06], [-3.61, 4.34, 35.94], [-2.09, 2.75, 33.97], [-5.09, 2.82, 33.97], [-3.62, 1.22, 33.93], [-3.6, 4.32, 31.9], [-2.09, 2.79, 31.87], [-5.09, 2.77, 31.87], [-3.59, 1.24, 29.86], [-2.07, 2.77, 29.75], [-5.1, 2.78, 29.75], [-3.59, 4.33, 27.9], [-2.06, 2.85, 27.68], [-5.11, 2.85, 27.69], [-0.58, 4.35, 37.78], [-0.69, 1.2, 37.94], [-8.09, 2.8, 36.06], [-2.11, -0.35, 36.06], [-0.61, 1.23, 35.94], [-8.08, 2.75, 33.97], [-2.09, -0.3, 33.97], [-0.63, 4.33, 33.93], [-0.59, 1.23, 31.89], [-8.08, 2.79, 31.87], [-2.09, -0.34, 31.9], [-0.59, 4.33, 29.86], [-8.09, 2.77, 29.73], [-2.08, -0.31, 29.8], [-0.68, 1.2, 27.83], [-8.13, 2.75, 27.72], [-2.13, -0.36, 27.8]], "largest_force_eV_per_A": 0.056}, "run_times": ["structure search with the learned potential PET-MAD and D3 (156 atoms): 509 s on 16 vCPUs (AMD EPYC).", "r²SCAN+rVV10 potentials and edges of a bulk crystal in our DFT code (3 atoms): 3 s on 16 vCPUs (AMD EPYC).", "HSE06 band edges of a bulk crystal in our DFT code (3 atoms): 7 s on 16 vCPUs (Intel Xeon).", "r²SCAN+rVV10 relaxation of a slab in our DFT code, 7 runs (51 to 156 atoms): 69 to 2,039 s each on 16 vCPUs (AMD EPYC, Intel Xeon).", "r²SCAN+rVV10 single point of a slab in our DFT code, 5 runs (51 to 156 atoms): 30 to 334 s each on 16 vCPUs (AMD EPYC)."]}